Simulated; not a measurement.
{"film": "amorphous Ga–Zn oxide (Ga:Zn = 1:1)", "defect": "one added O", "series": "Added O atoms in amorphous Ga–Zn oxide (Ga:Zn = 1:1), from site to site", "method": "Plane-wave PAW DFT in our DFT code, at the one k-point (¼, ¼, ¼) and at the film's own fixed lattice. r²SCAN found the structures, with the middle of a smooth cutoff at 330 eV in the searches and then at 540 eV. HSE06, DD-PBE0 and HISS are single points at those structures, at 510 eV. DD-PBE0 has 1/ε∞ = 0.306 of exact exchange, by the film's calculated ε∞, and HISS is a double range-separated hybrid. An even number of electrons was relaxed without spin, and then tested for a lower magnetic state in r²SCAN, but in the hybrids only at a peroxide's saddles with a narrow gap. \"HSE06, relaxed\" is no single point, but has each structure converged again in HSE06. At each charge DFT relaxed starting structures about the site. Where a first round of those gave a form of the wanted sort, with an even number of electrons, a learned potential proposed more. The lowest form of that sort was taken, which needn't be the lowest in the cell. Where hops were searched, it then settled, step by step, into any lower minimum that it reaches with its charge kept, either over less than 0.2 eV or, if that minimum is no hop away, by a way no higher than its lowest hop. The film wasn't annealed about it. At −2 the added O is an oxide ion like the rest, and is taken to be the one that is left over when all O are matched to the perfect film's sites by the least movement. At 0 two O are bonded, as a peroxide. The first starts lay within about 3.5 Å of the chosen O, and were followed wherever they relaxed to. The charge −1, which has one hole within 4.2 Å of the added O, was searched from their forms. A single hole counts as trapped if two atoms have at least 0.45 of its spin in r²SCAN, by Hirshfeld's moments. r²SCAN tends to spread a hole, and to distort the film too little about it. It may find none where a hybrid would, and the hybrids' single points may bind one too weakly. That, or a missed form, would make the correlation energy U too low. So a hole was also relaxed in HSE06 directly, with the metals pushed back from one O near the defect, and the spin set there. It began from r²SCAN's lowest minimum, or from the form with no hole, and r²SCAN's starts may include its result. In \"HSE06, relaxed\", levels and comparisons between sites take the lower of the two forms, unless that hole went over 4.2 Å away. Where it's over 0.1 eV the lower, those comparisons leave out the other methods' values that involve this charge, as a film's means always do. They leave out those values in every method where HSE06's hole didn't stay at the defect, and r²SCAN's lies over 0.2 eV above one that spread or went elsewhere. A hop moves the defect by over 1.5 Å, or changes which anions are bonded to each other. It keeps its charge all the way, and in r²SCAN has a barrier back of at least 0.15 eV. Ways on which the charge leaves for a band weren't aimed at, and don't count. An oxide ion often moves by pushing on the next, so any O within 3 Å of it may make that move. But where the spare's own place moves no more than 1.5 Å, it's called a rearrangement, and isn't ranked among the ion's hops. A peroxide's paths were searched without spin, so a lower one on which its two holes part would be missed. A hop's barrier is r²SCAN's highest saddle over the start, with no zero-point energy or correction for images. Where it has several, those within 0.1 eV of that one were tested too, and some lower ones, as where its prefactor is large. So was every saddle at which a peroxide's bond is over 1.6 Å long, or shared with a third O, as the hybrids raise those. Its rate adds the waiting time over any of them that lengthens the wait by a quarter or more in some method. An untested one may still be the slowest. A rate is along that one way, and counts no time in any minimum but the start. A hop's end may fall further. A single hop may be undone, so these aren't the activation energies of diffusion. Climbing-image nudged elastic bands (NEBs) ran towards the likeliest neighbouring minima. A saddle was sought at each hump, and any that converged was relaxed down both sides, until saddles, or NEBs with no hump, joined the two ends, or a few rounds had run. The lowest hops found are given, with each sort of end in turn. Rates are from harmonic transition-state theory with quantum modes and no thermal expansion, times Skodje and Truhlar's tunnelling factor for a parabolic barrier. A prefactor is one saddle's rate divided by exp(−barrier/kT), so it includes the zero-point energy, which the barrier leaves out. Every method's rate has r²SCAN's prefactor, in which any other mode within 15 cm⁻¹ of zero counts as 15. The modes are the whole cell's, at the lower cutoff. Structures and charges are r²SCAN's. A way that was still unjoined after a few rounds of NEBs was dropped, unless those put it under every joined hop, in which case more were run. In, Ga and Zn count as bonded to O, F or N within 2.65, 2.35 and 2.5 Å, and to Cl within 0.35 more. Two anions are bonded within 2.1 Å, or 2.3 with Cl. A metal's count of O leaves out an added O₂. Its bond to O is broken or made if it passes that length by 0.15 Å on both sides.", "film's_making": "The film is modelled by 8 cubic, periodic and stoichiometric cells of 162 atoms, with no surface and no hydrogen of their own. A learned potential cooled each from a melt, at 10 K/ps from 1,900 to 700 K, at no pressure. r²SCAN relaxed the cells to zero pressure, though a cube keeps a shear stress of about 1 GPa, and aged them: it put a vacancy (neutral, and +2) or a proton at each O, or a hydride beside each metal atom, relaxed, undid that and relaxed again, and kept any form that was over 0.04 eV lower with no O–O or metal–metal bond. A wider search can still find lower ones. A sputtered or ALD film isn't made so, and its structure may differ.", "known_errors": "At 14 sites of seven such defects in two compositions, r²SCAN's search was repeated with about twice the starts and paths. Two, of F and Cl in an O's place, found lower starts and hadn't ended. Of the others' 14 lowest barriers, eight stayed within 0.05 eV, and six fell, by 3 to 23%, so a lower hop is often missed. Converged again in cells four times as large, in r²SCAN at the lower cutoff, 13 barriers moved by 0.06 eV (root mean square; 4% of their mean), and one of them by about 20%. Another, which moves 26 atoms, didn't converge there. At the same structures, 94 r²SCAN barriers, none of them O₂'s, differed in VASP by 0.05 eV (root mean square; 4% of their mean), and the oxide ion's by 9%. Against the RPA at the same structures, 131 barriers of F, Cl, N₂ and the oxide ion differed by 8% in r²SCAN, 4% in HSE06, 5% in DD-PBE0 and 14% in HISS (root mean squares, over their mean of 1.3 eV). But 31 of a peroxide were on average 5% under the RPA's in r²SCAN, and 28% over it in HSE06, 33% in DD-PBE0 and 55% in HISS. These defects' prefactors weren't tested, and nor was the harmonic approximation.", "lab_check": "We know of no measured barrier or rate that is surely this defect's, so these values are unchecked.", "cell": {"atoms": "Ga36 Zn36 O90", "side_Å": 12.65, "film's_density_g/cm³": 5.17}, "site": "cell 8, site 152, an O that was chosen at random, apart from its cell's others", "charges": [{"charge": "−2", "start": {"it_is": "an oxide ion", "its_anions": [{"atom": "O", "its_metals_(and_how_many_O_each_has)": "Zn at 1.89 Å (4 O), Ga at 1.92 Å (5 O), Zn at 1.98 Å (5 O), Zn at 2.17 Å (5 O)", "Bader_charge_e": -1.29}]}, "other_charges'_lowest_forms,_with_electrons_at_the_conduction_edge": {"0": {"away_Å": 2.9, "over_this_start,_with_that_move_but_no_barrier_eV": {"r²SCAN": 2.13, "HSE06": 2.59, "DD-PBE0": 3.7, "HISS": 3.55, "HSE06, relaxed": 2.62}}, "−1": {"away_Å": 0.6, "over_this_start,_with_that_move_but_no_barrier_eV": {"r²SCAN": 1.08, "HSE06": 1.55, "DD-PBE0": 2.11, "HISS": 2.01, "HSE06, relaxed": 1.55}}}, "search": "22 relaxations at neighbouring places, 15 NEBs and 15 saddles, some of which may be the same", "hops": [{"hop": "the spare oxide ion moves on", "the_spare's_place_moves,_whichever_O_takes_it,_by_Å": 1.87, "saddles_on_the_way": 4, "film's_change": {"furthest_move": "O by 1.87 Å", "move_over_0.5_Å": "3 O and 3 Zn", "bonds_broken": "4 Zn–O", "bonds_made": "1 Ga–O and 3 Zn–O"}, "saddle": {"its_unstable_mode_moves_most": "O", "moving_O's_metals": "Ga at 1.86 Å (5 O), Zn at 1.93 Å (4 O), Zn at 1.94 Å (5 O)", "atoms_within_3.5_Å_of_the_moving_O_xyz": "O 0.00 0.00 0.00; Ga -0.47 -1.30 -1.25; Zn 1.01 1.52 0.62; Zn -1.21 -0.29 1.49; O 1.43 -1.62 -1.33; O -2.14 -1.36 -0.23; O -0.10 1.34 2.28; O 1.36 2.12 -1.16; Ga 2.45 -1.31 0.19; Zn -0.42 2.30 -1.75; O -0.90 -0.73 -2.99; O 1.76 -2.03 1.80; O -0.94 -1.60 2.85; O -2.85 0.92 1.64; O 2.50 1.49 1.94", "imaginary_wavenumber_cm⁻¹": 123}, "end": {"it_is": "an oxide ion", "its_anions": [{"atom": "O", "its_metals_(and_how_many_O_each_has)": "Ga at 1.97 Å (5 O), Ga at 1.98 Å (5 O), Zn at 2.02 Å (4 O), Zn at 2.05 Å (5 O)", "Bader_charge_e": -1.32}]}, "end_over_the_start_eV": {"r²SCAN": 0.16, "HSE06": 0.25, "DD-PBE0": 0.32, "HISS": 0.43, "HSE06, relaxed": 0.25}, "barrier_eV": {"r²SCAN": 0.47, "HSE06": 0.55, "DD-PBE0": 0.6, "HISS": 0.68, "HSE06, relaxed": 0.55}, "barrier's_range_across_methods": {"eV": 0.21, "percent_of_their_mean": 36}, "zero-point_change_eV": -0.03, "rates": {"100 °C": {"prefactor_THz": 6.1, "log10_of_the_rate_per_second": {"r²SCAN": 6.4, "HSE06": 5.4, "DD-PBE0": 4.6, "HISS": 3.6, "HSE06, relaxed": 5.3}, "range_in_decades": 2.8}, "250 °C": {"prefactor_THz": 5.3, "log10_of_the_rate_per_second": {"r²SCAN": 8.2, "HSE06": 7.4, "DD-PBE0": 6.9, "HISS": 6.2, "HSE06, relaxed": 7.4}, "range_in_decades": 2.0}, "400 °C": {"prefactor_THz": 5.0, "log10_of_the_rate_per_second": {"r²SCAN": 9.1, "HSE06": 8.6, "DD-PBE0": 8.2, "HISS": 7.6, "HSE06, relaxed": 8.6}, "range_in_decades": 1.5}}}, {"hop": "the spare oxide ion moves on", "the_spare's_place_moves,_whichever_O_takes_it,_by_Å": 2.12, "saddles_on_the_way": 1, "film's_change": {"furthest_move": "O by 2.12 Å", "move_over_0.5_Å": "6 O and 4 Zn", "bonds_broken": "1 Ga–O and 6 Zn–O", "bonds_made": "2 Ga–O and 5 Zn–O"}, "saddle": {"its_unstable_mode_moves_most": "O", "moving_O's_metals": "Zn at 1.87 Å (4 O), Zn at 1.90 Å (4 O), Zn at 2.01 Å (5 O)", "atoms_within_3.5_Å_of_the_moving_O_xyz": "O 0.00 0.00 0.00; Zn 1.02 0.56 -1.47; Zn -1.72 -0.80 -0.11; Zn 0.37 -1.07 1.66; O -0.20 -2.49 0.17; O -1.21 0.00 2.27; Zn -1.37 2.21 -0.47; O -0.23 1.87 -1.99; Zn 0.05 1.53 2.32; O 1.72 0.47 2.20; O -0.24 2.77 0.94; Ga 1.07 -2.51 -1.10; O 0.84 -1.46 -2.64; O -2.25 -0.92 -2.03; O 2.84 0.98 -0.98; Zn 2.95 1.40 0.90", "imaginary_wavenumber_cm⁻¹": 52}, "end": {"it_is": "an oxide ion", "its_anions": [{"atom": "O", "its_metals_(and_how_many_O_each_has)": "Zn at 1.89 Å (4 O), Zn at 1.91 Å (4 O), Zn at 2.01 Å (5 O)", "Bader_charge_e": -1.26}]}, "end_over_the_start_eV": {"r²SCAN": 0.33, "HSE06": 0.38, "DD-PBE0": 0.42, "HISS": 0.49, "HSE06, relaxed": 0.38}, "barrier_eV": {"r²SCAN": 0.74, "HSE06": 0.79, "DD-PBE0": 0.81, "HISS": 0.82, "HSE06, relaxed": 0.79}, "barrier's_range_across_methods": {"eV": 0.08, "percent_of_their_mean": 11}, "zero-point_change_eV": -0.03, "rates": {"100 °C": {"prefactor_THz": 41.0, "log10_of_the_rate_per_second": {"r²SCAN": 3.6, "HSE06": 3.0, "DD-PBE0": 2.7, "HISS": 2.5, "HSE06, relaxed": 2.9}, "range_in_decades": 1.1}, "250 °C": {"prefactor_THz": 40.0, "log10_of_the_rate_per_second": {"r²SCAN": 6.5, "HSE06": 6.0, "DD-PBE0": 5.8, "HISS": 5.7, "HSE06, relaxed": 6.0}, "range_in_decades": 0.8}, "400 °C": {"prefactor_THz": 40.0, "log10_of_the_rate_per_second": {"r²SCAN": 8.1, "HSE06": 7.7, "DD-PBE0": 7.5, "HISS": 7.4, "HSE06, relaxed": 7.7}, "range_in_decades": 0.6}}}], "barriers_of_the_other_hops_that_were_found,_in_r²SCAN_at_the_lower_cutoff_eV": [0.78, 0.93, 1.67], "notes": ["r²SCAN's search also met a minimum 0.34 eV under the start, with the defect 3.9 Å away and 8 of the atoms moved by over 0.5 Å."]}, {"charge": "0", "start": {"it_is": "a peroxide ion", "bonds": ["O–O at 1.474 Å"], "its_anions": [{"atom": "O", "its_metals_(and_how_many_O_each_has)": "Zn at 1.99 Å (4 O), Zn at 2.01 Å (4 O)", "Bader_charge_e": -0.67}, {"atom": "O", "its_metals_(and_how_many_O_each_has)": "Ga at 1.93 Å (4 O), Zn at 2.01 Å (4 O), Zn at 2.39 Å (5 O)", "Bader_charge_e": -0.76}]}, "other_charges'_lowest_forms,_with_electrons_at_the_conduction_edge": {"−1": {"away_Å": 3.3, "over_this_start,_with_that_move_but_no_barrier_eV": {"r²SCAN": -1.04, "HSE06": -1.04, "DD-PBE0": -1.59, "HISS": -1.54, "HSE06, relaxed": -1.07}}, "−2": {"away_Å": 2.9, "over_this_start,_with_that_move_but_no_barrier_eV": {"r²SCAN": -2.13, "HSE06": -2.59, "DD-PBE0": -3.7, "HISS": -3.55, "HSE06, relaxed": -2.62}}}, "search": "39 relaxations at neighbouring places, 31 NEBs and 38 saddles, some of which may be the same", "hops": [{"hop": "the O–O bond passes to another pair of O", "saddles_on_the_way": 2, "film's_change": {"furthest_move": "O by 2.33 Å", "move_over_0.5_Å": "3 O and 1 Zn", "bonds_broken": "3 Zn–O", "bonds_made": "4 Zn–O"}, "saddle": {"its_unstable_mode_moves_most": "O", "bonds": ["O–O at 1.946 Å", "O–O at 1.946 Å"], "its_anions": [{"atom": "O", "its_metals_(and_how_many_O_each_has)": "Ga at 1.89 Å (4 O), Zn at 1.99 Å (4 O), Zn at 2.01 Å (4 O)", "Bader_charge_e": -1.06}, {"atom": "O", "its_metals_(and_how_many_O_each_has)": "Ga at 1.86 Å (4 O), Zn at 1.94 Å (5 O), Zn at 2.50 Å (5 O)", "Bader_charge_e": -1.03}, {"atom": "O", "its_metals_(and_how_many_O_each_has)": "Zn at 1.98 Å (4 O), Zn at 2.06 Å (5 O), Zn at 2.15 Å (5 O)", "Bader_charge_e": -0.67}], "moving_O's_metals": "Zn at 1.98 Å (4 O), Zn at 2.06 Å (5 O), Zn at 2.15 Å (5 O)", "atoms_within_3.5_Å_of_the_moving_O_xyz": "O 0.00 0.00 0.00; O 1.16 -0.94 1.25; O -1.49 1.00 -0.76; Zn -0.01 -1.71 -1.00; Zn 0.93 1.30 -1.30; Zn -1.57 0.88 1.18; O 2.45 1.45 -0.15; Zn 2.43 0.59 1.54; O -0.44 0.85 2.85; O -1.39 -2.67 -0.06; Ga 0.30 -0.84 2.93; O 1.74 0.36 -2.78; O -3.02 -0.32 1.63; O -0.22 -1.90 -2.88; Ga -1.57 2.70 -1.51", "imaginary_wavenumber_cm⁻¹": 297}, "end": {"it_is": "a peroxide ion", "bonds": ["O–O at 1.506 Å"], "its_anions": [{"atom": "O", "its_metals_(and_how_many_O_each_has)": "Zn at 1.99 Å (4 O), Zn at 2.04 Å (4 O), Zn at 2.16 Å (5 O)", "Bader_charge_e": -0.71}, {"atom": "O", "its_metals_(and_how_many_O_each_has)": "Ga at 1.91 Å (4 O), Zn at 2.02 Å (5 O)", "Bader_charge_e": -0.73}]}, "end_over_the_start_eV": {"r²SCAN": 0.01, "HSE06": 0.01, "DD-PBE0": -0.01, "HISS": -0.05, "HSE06, relaxed": 0.01}, "barrier_eV": {"r²SCAN": 0.8, "HSE06": 1.23, "DD-PBE0": 1.34, "HISS": 1.54, "HSE06, relaxed": 1.21}, "barrier's_range_across_methods": {"eV": 0.73, "percent_of_their_mean": 60}, "zero-point_change_eV": -0.04, "rates": {"100 °C": {"prefactor_THz": 15.0, "log10_of_the_rate_per_second": {"r²SCAN": 2.3, "HSE06": -3.4, "DD-PBE0": -4.9, "HISS": -7.6, "HSE06, relaxed": -3.2}, "range_in_decades": 9.9}, "250 °C": {"prefactor_THz": 13.0, "log10_of_the_rate_per_second": {"r²SCAN": 5.4, "HSE06": 1.3, "DD-PBE0": 0.2, "HISS": -1.7, "HSE06, relaxed": 1.5}, "range_in_decades": 7.1}, "400 °C": {"prefactor_THz": 12.0, "log10_of_the_rate_per_second": {"r²SCAN": 7.1, "HSE06": 3.9, "DD-PBE0": 3.0, "HISS": 1.6, "HSE06, relaxed": 4.0}, "range_in_decades": 5.5}}}], "barriers_of_the_other_hops_that_were_found,_in_r²SCAN_at_the_lower_cutoff_eV": [1.15, 1.5, 1.52, 2.1, 2.62], "notes": ["r²SCAN's search also met a minimum 0.18 eV under the start, with the defect 3.0 Å away and 5 of the atoms moved by over 0.5 Å.", "In r²SCAN, HSE06, DD-PBE0, HISS and relaxed HSE06, another charge's lowest form lies under the top of every hop that was found, so it may sooner change its charge in a film that has free electrons. Doing so in place may take more."]}], "note_on_the_runs": "A run of rough relaxations has up to four, with the time of all and the steps of the longest.", "run_times": ["rough r²SCAN relaxations of a search, in our DFT code, 19 runs (163 atoms): 222 to 776 s each on 4 vCPUs (AMD EPYC, AMD EPYC 9755, Intel Xeon).", "rough r²SCAN bands, with their saddles and descents, in our DFT code, 46 runs (163 atoms): 191 to 4,020 s each on 4 vCPUs (AMD EPYC, AMD EPYC 9755, Intel Xeon).", "r²SCAN saddle search and single point, in our DFT code, 3 runs (163 atoms): 236 to 519 s each on 8 vCPUs (AMD EPYC 9755, Intel Xeon).", "single points in HSE06, DD-PBE0, HISS, with the search for lower states, in our DFT code, 6 runs (163 atoms): 36 to 39 s each on one H100.", "HSE06 saddle search and single point, in our DFT code, 3 runs (163 atoms): 22 to 27 s each on one H100.", "r²SCAN relaxation and single point, in our DFT code, 3 runs (163 atoms): 240 to 249 s each on 8 vCPUs (AMD EPYC 9755, Intel Xeon).", "HSE06 relaxation and single point, in our DFT code, 3 runs (163 atoms): 19 to 21 s each on one H100.", "the whole cell's rough r²SCAN force constants, by finite differences, in our DFT code, 5 runs (163 atoms): 148 to 159 s each on one H100."]}